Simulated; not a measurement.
{"formula": "LaAl4Cm3O12", "space_group": "R32", "property": "magnetic ordering temperature, exchange couplings and magnons", "method": {"name": "r²SCAN fit to collinear orders' energies, with a classical Monte Carlo", "program": "The DFT code and UppASD 6.0.2", "known_error": "Our tests had too few crystals with such spins to give its error."}, "notes": ["These values belong to the calculated collinear order, which may well not be the real one, and another order would have others.", "The couplings are from the energies of collinear orders, with the relaxed crystal held. 14 runs were made, in cells of up to 40 atoms. The k-meshes have 24 to 49 points.", "The Curie–Weiss temperature is much rougher than an ordering temperature, and can have the wrong sign where couplings compete.", "With the same couplings, quantum spins S would have mean-field and Curie–Weiss temperatures (S + 1)/S times as large as these classical ones.", "An element's sites are numbered as they come in the structure.", "The remaining notes are on the crystal's structure and ground state.", "Nearly all the compounds of Cm from which the hull is built are copies of like elements' compounds, so a missing competing phase is likelier than usual.", "The gap in r²SCAN is typically 20 to 30% too narrow, by our tests.", "With spin–orbit coupling a gap in r²SCAN is usually too narrow, so it needn't be nearer the real one than the gap without.", "r²SCAN can choose the wrong magnetic order, or give one to a crystal that really has none."], "caution": "The crystal's structure or ground state is in some doubt; see the notes after the results.", "structure": {"cell": {"a": 5.342, "c": 25.882}, "sites": [["La", "3a", 0, 0, 0], ["Al", "6c", 0, 0, 0.1253], ["Al", "6c", 0, 0, 0.3753], ["Cm", "3b", 0, 0, 0.5], ["Cm", "6c", 0, 0, 0.2496], ["O", "9d", 0.4581, 0, 0], ["O", "9e", 0.4455, 0, 0.5], ["O", "18f", 0.0013, 0.5542, 0.2494]], "relaxed_in": "r²SCAN", "starting_structure": "a guess, made by putting other elements into another crystal's structure, with its cell estimated from like compounds, by learned potentials and a fit to DFT's volumes"}, "values": {"curie_temperature_K": null}, "ground_state": {"method": "r²SCAN", "program": "dft", "energy_above_hull_meV_per_atom": 3, "magnetic_order": "ferrimagnetic", "kind_of_order_is_decided_in_this_method": false}, "notes_on_the_results": {"notes": ["Because of the f moments of Cm, none of the figures below is given as a value.", "They are fitted to E = −Σ J e·e over pairs of unit vectors, so a positive J favours parallel spins. There are 7 couplings, out to 6.5 Å, which take in those of longer bonds. Of the couplings, 1 is too small to tell from none, and taken as none. The fit misses the energies by 0.03 meV per spin, where those energies span 8.8 meV per spin. The spins are Cm1 7.0 and Cm2 7.0 μB, by the orders' net moments. Spin–orbit coupling is left out, and the functional describes the f moments of Cm badly, so what follows may be far from the truth.", "The chief couplings in meV, each with the first atom's number of such neighbours and how their spins lie: Cm1–Cm2 −2.13 (6 at 3.76 Å, opposed), −0.05 (2 at 6.48 Å, opposed), −0.05 (6 at 6.53 Å, opposed); Cm2–Cm2 +0.06 (3 at 5.32 Å, parallel), +0.08 (6 at 5.34 Å, parallel); Cm1–Cm1 +0.11 (6 at 5.34 Å, parallel).", "All of one atom's couplings add up to: Cm1 +13.8, Cm2 +7.26 meV. In such a sum each counts as positive where it favours this order. In the model, parallel spins lie 8.8 meV per spin above this order, with the structure held.", "In the model this order is stable against every small turn, so no spiral, canting or other order lies lower.", "In a classical Monte Carlo (UppASD) it orders at 23 K, against 39 K in mean field. The Curie–Weiss temperature is −31 K for these classical spins. In a ferrimagnet the Curie–Weiss temperature describes only the susceptibility far above the transition, and says little about the transition itself.", "Magnons, by UppASD's linear spin-wave theory without anisotropy: their band is 4.0 meV wide, and the stiffness D of ħω = Dq² is 14 meV Å², the geometric mean of three principal values that run from 5.7 to 22. That is an exchange stiffness A of 0.19 pJ/m.", "The remaining notes are on the crystal's structure and ground state.", "The magnetic order is undecided, since the lowest states are too close to rank with confidence."]}, "run_times": {"this_property": ["r²SCAN single point, 6 runs (spin-polarised): from 48 s (20 atoms, 49 k-points) to 93 s (40 atoms, 25 k-points) on 4 vCPUs (Intel Xeon), summing to 6.7 min.", "r²SCAN single point, 8 runs (40 atoms, spin-polarised): from 34 s to 75 s (both of those: 32 k-points) on 16 vCPUs, summing to 6.4 min.", "UppASD, classical Heisenberg Monte Carlo temperature scan with the model's ground state and spin waves (3 spins and 26 couplings per cell, supercells of some thousands of spins): 24 s on 16 vCPUs (AMD EPYC).", "Together these used 2.3 vCPU-hours."]}}